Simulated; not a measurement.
{"material": "Pn-3m SiC₂N₄(110) on Pnma SrIn₂O₄(001)", "family": "junctions of semiconductors and insulators", "design": {"substrate": "SrIn2O4", "film": "SiC2N4", "fit": 1}, "method": "Our DFT code. r²SCAN+rVV10 with PAW at 480 eV and a dipole correction, on two stoichiometric slabs that meet at one interface, in vacuum. A metal's slab is about 12 Å thick, and another's about 18 to 22 Å, or less in the densest crystals. The learned potential PET-MAD, with D3, thins the strained film, relaxes each slab's far face, and searches the placings of a few stored endings. It moves a magnetic metal, and some other magnets, only as a whole, and those thin as a usual metal does. For up to three pairs of endings, DFT then relaxes up to 6 Å on each side of the interface, with the rest of the film rigid, and the same atoms of each slab alone. The values are those of the pair with the highest work of separation less the cost of its two cuts, which is the potential's less what the bare slabs gain in DFT. Band edges are the unstrained bulk crystals' in HSE06, plus spin–orbit shifts from r²SCAN in VASP where an element is as heavy as Cu (in a magnet, only with Se, Br, Te or I). They are lined up by the atoms' potentials in each slab's middle, and followed to the interface along any field there. Where a metal's carriers enter r²SCAN's own bands, they are read just behind the relaxed atoms. The crystals were relaxed once beforehand in VASP's r²SCAN+rVV10, and PET-MAD ranked their faces.", "check_against_measurements": {"summary": "The valence offsets were compared with published measurements on 103 pairs, whatever face was measured, and the conduction offsets on 40, many of them derived from measured gaps. They were 0.91 and 0.93 eV off (root mean square). Half of the valence offsets were within 0.38 eV, but 19 missed by over 1 eV, and the worst by 3.9 eV. Sorted afterwards, those with a face that is said to be made neutral by a partly filled plane, or with a warning of a field, did no better than predicting no change, and those with a gap of over 6 eV were about 1.2 eV off. The work and the dipole are unchecked. About a fifth of the library was added after this comparison: most of its magnets, ordered alloys and semimetals, every crystal of over 24 atoms, and those with Pr, Nd or a noble gas.", "properties": {"valence offset": {"bar": "missed, with a mean error in a change of 0.92 eV, against a bar of 0.35 and 1.76 for predicting no change", "least_change_taken_as_resolved": "0.95 eV"}, "conduction offset": {"bar": "missed, with a mean error in a change of 0.70 eV, against a bar of 0.35 and 1.42 for predicting no change", "least_change_taken_as_resolved": "0.95 eV"}}}, "no_result": "In the learned potential PET-MAD the two crystals' atoms mix at once, so the search found no abrupt interface.", "run_times": ["r²SCAN+rVV10 potentials and edges of a bulk crystal in our DFT code, 2 runs (14 to 28 atoms): 5 to 10 s each on 16 vCPUs (AMD EPYC).", "HSE06 band edges of a bulk crystal in our DFT code (28 atoms): 8 s on 60 vCPUs (AMD EPYC).", "HSE06 band edges of a bulk crystal in our DFT code (14 atoms): 7 s on 16 vCPUs (AMD EPYC)."]}